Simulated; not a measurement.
{"film": "amorphous In–Ga–Zn oxide (In:Ga:Zn = 10:1:1)", "defect": "an added O₂ molecule", "series": "O₂ molecules in amorphous In–Ga–Zn oxide (In:Ga:Zn = 10:1:1), from site to site", "method": "Plane-wave PAW DFT in our DFT code, at the one k-point (¼, ¼, ¼) and at the film's own fixed lattice. r²SCAN found the structures, with the middle of a smooth cutoff at 330 eV in the searches and then at 540 eV. HSE06, DD-PBE0 and HISS are single points at those structures, at 510 eV. DD-PBE0 has 1/ε∞ = 0.25 of exact exchange, by the film's calculated ε∞, and HISS is a double range-separated hybrid. An even number of electrons was relaxed without spin, and then tested for a lower magnetic state in r²SCAN, but not in the hybrids. \"HSE06, relaxed\" is no single point, but has each structure converged again in HSE06. At each charge DFT relaxed starting structures about the site. Where a first round of those gave a form of the wanted sort, with an even number of electrons, a learned potential proposed more. The lowest form of that sort was taken, which needn't be the lowest in the cell. Where hops were searched, it then settled, step by step, into any lower minimum that it reaches with its charge kept, either over less than 0.2 eV or, if that minimum is no hop away, by a way no higher than its lowest hop. The film wasn't annealed about it. The two added O stay bonded: as a molecule at 0, a superoxide at −1 and a peroxide at −2. Unlike other even forms, the molecule was relaxed with spin, as a triplet, and has to keep at least 1.4 of its spin of 2 on its own atoms. Two separate added O may lie lower, and so may the charge −4, as two oxide ions. The first starts lay within about 3.5 Å of the chosen O, and were followed wherever they relaxed to. No dispersion correction was added, which would lower a molecule's energy in the film. Its turning and rattling are treated as harmonic vibrations, which is crude in a wide void. A hop moves the defect by over 1.5 Å, or changes which anions are bonded to each other. It keeps its charge all the way, and in r²SCAN has a barrier back of at least 0.15 eV. Ways on which the charge leaves for a band weren't aimed at, and don't count. A hop may only cross the void that it's in, and leaving that can take several times as much, so the lowest doesn't show how mobile it is. It starts beside its cell's widest void, so the barriers to leaving that are probably higher than those between narrower places. Only the triplet's moves to other voids were aimed at, and at most sites only to those in which the molecule has at least 1.6 of its spin. That shuts out narrow voids, and any where it shares its spin with the film's O. A way counts if it keeps 1.4 at every minimum, though it may have less at a saddle. Splitting, or bonding to the film's O as a singlet, may be easier. A hop's barrier is r²SCAN's highest saddle over the start, with no zero-point energy or correction for images. Where it has several, those within 0.1 eV of that one were tested too, and some lower ones, as where its prefactor is large. Its rate adds the waiting time over any of them that lengthens the wait by a quarter or more in some method. An untested one may still be the slowest. A rate is along that one way, and counts no time in any minimum but the start. A hop's end may fall further. A single hop may be undone, so these aren't the activation energies of diffusion. Climbing-image nudged elastic bands (NEBs) ran towards the likeliest neighbouring minima. A saddle was sought at each hump, and any that converged was relaxed down both sides, until saddles, or NEBs with no hump, joined the two ends, or a few rounds had run. The lowest hops found are given, with each sort of end in turn. Rates are from harmonic transition-state theory with quantum modes and no thermal expansion, times Skodje and Truhlar's tunnelling factor for a parabolic barrier. A prefactor is one saddle's rate divided by exp(−barrier/kT), so it includes the zero-point energy, which the barrier leaves out. Every method's rate has r²SCAN's prefactor, in which any other mode within 15 cm⁻¹ of zero counts as 15. The modes are the whole cell's, at the lower cutoff. Structures and charges are r²SCAN's. A way that was still unjoined after a few rounds of NEBs was dropped, unless those put it under every joined hop, in which case more were run. In, Ga and Zn count as bonded to O, F or N within 2.65, 2.35 and 2.5 Å, and to Cl within 0.35 more. Two anions are bonded within 2.1 Å, or 2.3 with Cl. A metal's count of O leaves out an added O₂. Its bond to O is broken or made if it passes that length by 0.15 Å on both sides.", "film's_making": "The film is modelled by 7 cubic, periodic and stoichiometric cells of 177 atoms, with no surface and no hydrogen of their own. A learned potential cooled each from a melt, at 30 K/ps from 1,900 to 700 K, at no pressure. Most compositions were cooled more slowly, but those like this one then tend to crystallise. 1 more of this film's cells was dropped for beginning to crystallise. r²SCAN relaxed the cells to zero pressure, though a cube keeps a shear stress of about 1 GPa, and aged them: it put a vacancy (neutral, and +2) or a proton at each O, or a hydride beside each metal atom, relaxed, undid that and relaxed again, and kept any form that was over 0.04 eV lower with no O–O or metal–metal bond. A wider search can still find lower ones. A sputtered or ALD film isn't made so, and its structure may differ.", "known_errors": "At 14 sites of seven such defects in two compositions, r²SCAN's search was repeated with about twice the starts and paths. Two, of F and Cl in an O's place, found lower starts and hadn't ended. Of the others' 14 lowest barriers, eight stayed within 0.05 eV, and six fell, by 3 to 23%, so a lower hop is often missed. Converged again in cells four times as large, in r²SCAN at the lower cutoff, 13 barriers moved by 0.06 eV (root mean square; 4% of their mean), and one of them by about 20%. Another, which moves 26 atoms, didn't converge there. At the same structures, 94 r²SCAN barriers, none of them O₂'s, differed in VASP by 0.05 eV (root mean square; 4% of their mean), and the oxide ion's by 9%. Against the RPA at the same structures, 131 barriers of F, Cl, N₂ and the oxide ion differed by 8% in r²SCAN, 4% in HSE06, 5% in DD-PBE0 and 14% in HISS (root mean squares, over their mean of 1.3 eV). These defects' prefactors weren't tested, and nor was the harmonic approximation.", "lab_check": "We know of no measured barrier or rate that is surely this defect's, so these values are unchecked.", "cell": {"atoms": "In60 Ga6 Zn6 O105", "side_Å": 13.36, "film's_density_g/cm³": 6.57}, "site": "cell 4, site 165, an O that was chosen beside its cell's widest void, though its defect then led to a lower form of the cell", "charges": [{"charge": "0", "start": {"it_is": "a triplet O₂ molecule", "bonds": ["O–O at 1.216 Å"], "its_anions": [{"atom": "O", "its_metals_(and_how_many_O_each_has)": "none", "Bader_charge_e": -0.05, "spin": 0.91}, {"atom": "O", "its_metals_(and_how_many_O_each_has)": "none", "Bader_charge_e": -0.1, "spin": 0.88}]}, "other_charges'_lowest_forms,_with_electrons_at_the_conduction_edge": {"−1": {"away_Å": 0.4, "over_this_start,_with_that_move_but_no_barrier_eV": {"r²SCAN": -0.18, "HSE06": -0.32, "DD-PBE0": -0.63, "HISS": -0.8, "HSE06, relaxed": -0.36}}, "−2": {"away_Å": 0.3, "over_this_start,_with_that_move_but_no_barrier_eV": {"r²SCAN": 0.06, "HSE06": -0.29, "DD-PBE0": -0.9, "HISS": -1.28, "HSE06, relaxed": -0.43}}}, "search": "12 relaxations at neighbouring places, 4 NEBs and 3 saddles, some of which may be the same", "hops": "None with a converged saddle, and its charge and spin kept all the way, was found within about 3.5 eV, which doesn't show that there is none.", "notes": ["r²SCAN's search found a way at about 2.92 eV on which its charge or spin doesn't stay in place, and which isn't counted.", "In r²SCAN, HSE06, DD-PBE0, HISS and relaxed HSE06, another charge's lowest form lies under this one, so it may sooner change its charge in a film that has free electrons. Doing so in place may take more."]}], "note_on_the_runs": "A run of rough relaxations has up to four, with the time of all and the steps of the longest.", "run_times": ["rough r²SCAN relaxations of a search, in our DFT code, 3 runs (179 atoms): 1,585 to 2,766 s each on 8 vCPUs (Intel Xeon).", "rough r²SCAN bands, with their saddles and descents, in our DFT code, 4 runs (179 atoms): 881 to 11,692 s each on 8 vCPUs (AMD EPYC, Intel Xeon)."]}